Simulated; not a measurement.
{"formula": "Mg3Ir2Ga7", "space_group": "C2/c", "property": "orbital make-up of the electronic states", "method": {"name": "r²SCAN, with Löwdin's projections of the states", "program": "our DFT code", "known_error": "In our tests on 61 crystals, our DFT code and VASP agreed within 0.05 eV on a centre and 1 point on a share nine times in ten, but another choice of orbitals often changes a share by 10 to 60% of itself, and typically moves a centre by 0.1 eV, or by 0.3 for an early metal's d and 0.7 for a metal's p."}, "notes": ["Our DFT code projects the states on free atoms' orbitals, made orthogonal by Löwdin's method, and our own script averages over energy, so counts and shares are approximate.", "A shell's centre is the mean energy of the middle 80% of its filled states, over all its element's atoms, and its marks are the means around their 10% and 90% points. Its count includes its share of the bonds, so a formally empty shell has one too.", "Energies are from the Fermi level, and states are counted down to −12 eV, or −17 for Ga 4s and Ga 4p. A shell may have gaps between its marks, so its centre is a mean and needn't be a level. Weight in a distant band can pull a mark far out, and the centre too.", "Densities of states are of both spins, and are converged to about 5%, except beside narrow peaks and in dips. Those at the Fermi level are averaged over about 0.1 eV, so beside a steep edge they take in its tail.", "The rest of the states lies in shells that aren't named, such as most elements' outer s, or in no orbital, as between the atoms. Most metals' empty p shells aren't projected on, so their neighbours' counts and shares take in part of that weight.", "These states are calculated without spin–orbit coupling, which would split Ir 5d."], "values": {"filled_shells": {"Ir 5d": {"electrons_per_atom": 8.2, "centre_eV": -3.37, "lower_mark_eV": -5.5, "upper_mark_eV": -1.7}, "Ga 4s": {"electrons_per_atom": 1.2, "centre_eV": -6.75, "lower_mark_eV": -10.1, "upper_mark_eV": -2.3}, "Ga 4p": {"electrons_per_atom": 2.3, "centre_eV": -3.84, "lower_mark_eV": -8.4, "upper_mark_eV": -0.9}}, "states_at_the_fermi_level_per_eV_per_atom": 0.34, "mean_states_per_eV_per_atom_in_ranges_from_the_fermi_level": {"−1.5 to 0 eV": 0.3, "−0.3 to 0 eV": 0.32, "0 to 0.3 eV": 0.32, "0 to 1.5 eV": 0.29}, "shares_at_the_fermi_level_percent": {"Ga 4p": 56, "Ir 5d": 23, "Ga 4s": 10, "the rest": 11}, "states_at_the_fermi_level_per_eV_per_atom_of_its_element": {"Ir 5d": 0.46, "Ga 4s": 0.061, "Ga 4p": 0.33}}, "structure": {"cell": {"a": 9.2, "b": 9.512, "c": 9.592, "beta": 93.37}, "sites": [["Mg", "4e", 0, 0.1419, 0.25], ["Mg", "8f", 0.1888, 0.4463, 0.3052], ["Ir", "8f", 0.2453, 0.2757, 0.8503], ["Ga", "4e", 0, 0.7782, 0.25], ["Ga", "8f", 0.0576, 0.3716, 0.0165], ["Ga", "8f", 0.1233, 0.0589, 0.9738], ["Ga", "8f", 0.2233, 0.3361, 0.5951]], "relaxed_in": "r²SCAN", "starting_structure": "a guess, made by putting other elements into another crystal's structure, and relaxing or resizing it with learned potentials"}, "ground_state": {"method": "r²SCAN", "program": "our DFT code", "energy_above_hull_meV_per_atom": 6, "magnetic_order": "none"}, "notes_on_the_results": {"notes": ["Within 1.5 eV of the Fermi level the density of states, per eV and atom and averaged over about 0.1 eV, is highest (0.50) at −1.45 eV. Within 1.5 eV of the Fermi level it is lowest (0.19) at −0.45 eV."]}, "run_times": {"this_property": ["Our DFT code, r²SCAN single point with density of states (24 atoms, 144 k-points, 700-point k-mesh for the density of states): 3.6 min on 16 vCPUs (Intel Xeon)."]}}